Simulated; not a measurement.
{"material": "Fm-3m Li₂Te(110) on Ia-3 Gd₂O₃(110)", "family": "junctions of semiconductors and insulators", "design": {"substrate": "Gd2O3", "film": "Li2Te", "fit": 1}, "method": "One abrupt interface between two stoichiometric slabs in vacuum, at 0 K, with the film strained to the substrate. Indices are on the axes of each space group's standard setting. Each crystal was relaxed beforehand in r²SCAN+rVV10 in VASP. The learned potential PET-MAD ranked its faces and endings, and with D3 chose the arrangement, and but for magnetic metals and some other magnets set the film's thinning and inner displacements and each slab's far face, which DFT holds as they are. r²SCAN+rVV10 in our DFT code (PAW, 480 eV, dipole correction) relaxed up to 6 Å on each side of the interface, and the same atoms of each slab alone, for up to three pairs of endings. The values are those of the pair with the highest work of separation less the cost of its two cuts, which is the potential's less what the bare slabs gain in DFT. Band edges are those of the unstrained bulk crystals in HSE06, plus any spin–orbit shift from r²SCAN in VASP, lined up by the atoms' potentials in each slab's middle, and followed to the interface along any field there.", "check_against_measurements": {"summary": "The valence offsets were compared with published measurements on 103 pairs, whatever face was measured, and the conduction offsets on 40, many of them derived from measured gaps. They were 0.91 and 0.93 eV off (root mean square). Half of the valence offsets were within 0.38 eV, but 19 missed by over 1 eV, and the worst by 3.9 eV. Sorted afterwards, those with a face that is said to be made neutral by a partly filled plane, or with a warning of a field, did no better than predicting no change, and those with a gap of over 6 eV were about 1.2 eV off. The work and the dipole are unchecked. About a fifth of the library was added after this comparison: most of its magnets, ordered alloys and semimetals, every crystal of over 24 atoms, and those with Pr, Nd or a noble gas.", "properties": {"valence offset": {"bar": "missed, with a mean error in a change of 0.92 eV, against a bar of 0.35 and 1.76 for predicting no change", "least_change_taken_as_resolved": "0.95 eV"}, "conduction offset": {"bar": "missed, with a mean error in a change of 0.70 eV, against a bar of 0.35 and 1.42 for predicting no change", "least_change_taken_as_resolved": "0.95 eV"}}}, "known_limit": "Where our DFT code holds a lanthanide's 4f shell in the core, it uses pslibrary's PAW files with an added f projector. That projector was set by agreement with VASP, so a repeat in VASP isn't wholly independent. Our DFT code often warns that a k-mesh, which is shifted off Γ, lacks the crystal's symmetry. For 107 bulk crystals with that warning, the HSE06 gaps were within 0.1 eV of VASP's. Its effect on the slabs is untested.", "warnings": ["The 4f electrons of Gd are held in the core, as for a trivalent atom, by pslibrary's PAW files with an added f projector that was set by agreement with VASP.", "Only those faces of Gd₂O₃ that have small cells were tried, so it may have one of lower energy.", "Nothing tests how far the two crystals would react in time, or whether this interface could be grown. Other faces, endings or oxygen contents can give very different values."], "caution": "Some of these results are doubtful; see the notes after them.", "substrate": {"formula": "Gd2O3", "space_group": "Ia-3", "lattice_lengths_A": [10.717, 10.717, 10.717], "face": "(110)", "cells_in_the_ending": 1, "outer_planes_before_relaxing": "GdO₃, Gd₃O₂ at 0.4 Å, O at 0.6 Å, Gd₃O₃ at 2.1 Å", "on_the_relaxed_bare_face": "each element's outermost atom lies at a depth of 0.0 Å for O and 0.2 Å for Gd", "hse06_gap_eV": 5.39, "r2scan_rvv10_gap_without_spin_orbit_coupling_eV": 4.34, "spin_orbit_coupling_included": true, "bare_ionisation_energy_eV": 5.9, "bare_electron_affinity_eV": 0.5}, "film": {"formula": "Li2Te", "space_group": "Fm-3m", "lattice_lengths_A": [6.484, 6.484, 6.484], "face": "(110)", "cells_in_the_ending": 1, "outer_planes_before_relaxing": "Li₂Te, Li₂Te at 2.3 Å", "on_the_relaxed_bare_face": "each element's outermost atom lies at a depth of 0.0 Å for Te and 0.2 Å for Li", "note": "The lattice lengths are the unstrained crystal's, and the bare levels the strained film's.", "hse06_gap_eV": 2.92, "r2scan_rvv10_gap_without_spin_orbit_coupling_eV": 2.86, "spin_orbit_coupling_included": true, "bare_ionisation_energy_eV": 5.26, "bare_electron_affinity_eV": 2.34}, "fit": "6 cells of Li₂Te(110) on 2 of Gd₂O₃(110), with [1-1-1] along [001], in 162.4 Å² and 344 atoms; the film is strained by −4.6% and −4.6% in the plane and +2.5% along its normal", "values": {"valence_offset_eV": 2.42, "conduction_offset_eV": -0.05, "work_of_separation_J_per_m2": 0.94, "shortest_distance_across_A": 1.81, "interface_dipole_eV": 1.78, "alignment": "between types I and II, as the two conduction edges are nearly level"}, "standard_errors": {"valence_offset_eV": 0.02, "conduction_offset_eV": 0.02, "interface_dipole_eV": 0.12, "shortest_distance_across_A": 0.02}, "definitions": {"valence_offset_eV": "The film's valence edge less the substrate's.", "conduction_offset_eV": "The film's conduction edge less the substrate's.", "work_of_separation_J_per_m2": "The energy to part the interface into two relaxed slabs, with the film still strained.", "shortest_distance_across_A": "The shortest distance between an atom of the substrate and one of the film.", "interface_dipole_eV": "How far joining raises the film's levels against the substrate's, from where a common vacuum level puts them.", "standard_errors": "Rough allowances for tied endings, a field in a slab, charge in r²SCAN's bands or a semimetal's gap on the k-mesh. They aren't statistical, and leave out the method's own error."}, "search": ["the learned potential PET-MAD, with D3's dispersion, relaxed 32 placings of 2 pairs of endings, and has a work of separation of 0.98 J/m² for this one", "Gd₂O₃ ends, before relaxing and in one cell of its face, in GdO₃, Gd₃O₂ at 0.4 Å, O at 0.6 Å, Gd₃O₃ at 2.1 Å", "Li₂Te ends, before relaxing and in one cell of its face, in Li₂Te, Li₂Te at 2.3 Å", "the potential has no spin, and was given Y in place of Gd"], "other_endings": ["in the same DFT with Gd₂O₃ ending in Gd₃O₃, GdO₃ at 0.4 Å, GdO₃ at 1.9 Å, Gd₃O₂ at 2.2 Å, which ranks 0.00 J/m² behind: valence offset +2.45 eV, conduction offset −0.02 eV, dipole +2.03 eV and work of separation 0.94 J/m², with a bare ionisation energy of 5.69 eV for Gd₂O₃ and Li–O nearest across (its joined cell's furthest atom, of Li, moved 2.13 Å; less sure, for a rearranged joined cell)", "another pair of endings ties with the first, in this ranking or in the potential's alone, so its values could have come first"], "bonding": "shortest distance across 1.81 Å (Li–O, the film's atom first); contacts within 1.17 times their covalent radii and 0.7 Å of both atoms' shortest: Li–O 6.2 per nm² at 1.81–2.00 Å, Te–Gd 4.9 per nm² at 3.09–3.74 Å, Li–Gd 1.2 per nm² at 3.57–3.61 Å", "structure": {"cell_A": [[6.187, 8.75, 0.0], [-12.375, 8.75, 0.0], [0.0, 0.0, 50.4]], "symbols": "Gd O O O Gd Gd O O O Gd O Gd O O Gd Gd O O Gd O Gd O O O Gd Gd O O O Gd O Gd O O Gd Gd O O Gd O Gd O O O Gd Gd O O O Gd O Gd O O Gd Gd O O Gd O Gd O O O Gd Gd O O O Gd O Gd O O Gd Gd O O Gd O Gd O O O Gd Gd O O O Gd O Gd O O Gd Gd O O Gd O Gd O O O Gd Gd O O O Gd O Gd O O Gd Gd O O Gd O Gd O O O Gd Gd O O O Gd O Gd O O Gd Gd O O Gd O Gd O O O Gd Gd O O O Gd O Gd O O Gd Gd O O Gd O Gd O O O Gd Gd O O O Gd O Gd O O Gd Gd O O Gd O Gd O O O Gd Gd O O O Gd O Gd O O Gd Gd O O Gd O Li Li Te Li Li Te Li Li Te Li Li Te Li Li Te Li Li Te Li Li Te Li Li Te Li Li Te Li Li Te Li Li Te Li Li Te Li Li Te Li Li Te Li Li Te Li Li Te Li Li Te Li Li Te Li Li Te Li Li Te Li Li Te Li Li Te Li Li Te Li Li Te Li Li Te Li Li Te Li Li Te Li Li Te Li Li Te Li Li Te Li Li Te Li Li Te Li Li Te Li Li Te Li Li Te Li Li Te Li Li Te Li Li Te Li Li Te Li Li Te Li Li Te Li Li Te Li Li Te Li Li Te Li Li Te Li Li Te Li Li Te Li Li Te", "substrate_atoms": 200, "positions_from_the_learned_potential_A": [[1.77, 5.19, 7.33], [5.5, 8.12, 7.3], [-7.15, 9.62, 7.26], [-8.4, 13.95, 7.38], [-7.93, 11.72, 7.53], [-1.78, 7.34, 7.53], [-5.81, 12.05, 7.67], [2.1, 3.13, 7.61], [-0.42, 5.6, 7.49], [-4.99, 9.95, 7.68], [-0.76, 8.65, 8.86], [4.45, 6.7, 8.88], [2.08, 6.52, 9.0], [-0.49, 2.3, 9.15], [-1.51, 4.33, 9.12], [-7.76, 8.74, 9.18], [-5.69, 15.15, 9.29], [-8.32, 10.93, 9.53], [-10.67, 10.77, 9.46], [-5.51, 8.86, 9.53], [-1.33, 7.49, 10.88], [-5.69, 12.04, 10.93], [-8.27, 14.42, 10.9], [-0.48, 5.33, 11.01], [1.74, 5.74, 11.1], [-4.46, 10.14, 11.09], [2.07, 3.52, 11.16], [0.83, 7.92, 11.25], [-11.51, 9.54, 11.26], [-7.92, 12.19, 11.32], [3.95, 8.74, 12.61], [-4.83, 13.26, 12.69], [-2.35, 6.8, 12.71], [-8.54, 10.62, 12.84], [-7.73, 15.31, 12.93], [1.55, 2.19, 12.93], [-0.74, 2.5, 13.02], [2.35, 6.32, 13.16], [1.74, 8.61, 13.17], [-7.04, 13.13, 13.25], [-4.45, 9.71, 14.59], [2.24, 3.55, 14.66], [-0.86, 5.19, 14.67], [-11.36, 9.63, 14.75], [-1.74, 7.38, 14.82], [-7.93, 11.76, 14.82], [0.49, 7.81, 14.9], [5.18, 7.49, 14.98], [-6.68, 9.86, 14.99], [1.35, 5.61, 15.06], [-6.93, 13.05, 16.4], [1.35, 2.32, 16.48], [-4.1, 10.89, 16.49], [2.6, 6.7, 16.62], [-7.73, 8.75, 16.72], [-1.55, 4.38, 16.72], [-8.79, 10.8, 16.81], [-2.08, 6.61, 16.94], [-7.54, 15.18, 16.96], [0.74, 4.45, 17.04], [-7.54, 11.89, 18.38], [0.49, 7.64, 18.45], [-11.36, 10.02, 18.46], [-6.68, 9.69, 18.54], [-4.45, 10.12, 18.61], [1.74, 5.74, 18.61], [5.18, 7.87, 18.69], [-5.33, 12.31, 18.77], [-8.43, 13.95, 18.78], [-1.74, 7.79, 18.85], [0.9, 4.38, 20.2], [-7.93, 8.9, 20.23], [-8.55, 11.2, 20.28], [-5.44, 14.97, 20.38], [-10.81, 10.95, 20.46], [-7.74, 15.29, 20.46], [2.35, 6.88, 20.6], [-3.81, 10.72, 20.7], [-1.31, 4.26, 20.64], [-10.14, 8.77, 20.78], [1.79, 5.35, 22.19], [5.31, 7.91, 22.16], [-7.06, 9.65, 22.2], [-8.29, 14.01, 22.32], [-7.97, 11.76, 22.44], [-1.76, 7.4, 22.38], [-5.69, 12.16, 22.44], [2.06, 3.08, 22.55], [-0.47, 5.49, 22.53], [-4.8, 9.99, 22.58], [-0.74, 8.87, 23.59], [4.5, 6.81, 23.96], [2.15, 6.56, 24.08], [-0.54, 2.27, 23.99], [-4.66, 13.1, 24.06], [-7.68, 8.76, 24.13], [-5.7, 15.08, 24.08], [-8.49, 10.92, 24.5], [-10.71, 10.67, 24.39], [-5.39, 8.84, 24.33], [-1.32, 13.94, 7.33], [-3.78, 8.12, 7.3], [2.13, 9.62, 7.26], [-5.31, 5.2, 7.38], [1.35, 11.72, 7.53], [-4.88, 16.09, 7.53], [-2.71, 3.3, 7.67], [-1.0, 11.88, 7.61], [-3.51, 14.35, 7.49], [4.29, 9.95, 7.68], [-10.04, 8.65, 8.86], [-4.83, 6.7, 8.88], [-7.2, 6.52, 9.0], [-3.58, 11.05, 9.15], [-4.6, 13.08, 9.12], [1.52, 8.74, 9.18], [-2.59, 6.4, 9.29], [0.96, 10.93, 9.53], [-1.39, 10.77, 9.46], [3.77, 8.86, 9.53], [-4.43, 16.24, 10.88], [-2.6, 3.29, 10.93], [-5.17, 5.67, 10.9], [-3.57, 14.08, 11.01], [-7.54, 5.74, 11.1], [-1.36, 1.39, 11.09], [-1.02, 12.27, 11.16], [-8.45, 7.92, 11.25], [-2.23, 9.54, 11.26], [-4.82, 3.44, 11.32], [-5.33, 8.74, 12.61], [-1.74, 4.51, 12.69], [-5.45, 15.55, 12.71], [0.74, 10.62, 12.84], [-4.64, 6.56, 12.93], [-1.55, 10.94, 12.93], [-3.83, 11.25, 13.02], [-6.93, 6.32, 13.16], [-7.54, 8.61, 13.17], [-3.95, 4.38, 13.25], [-1.35, 0.96, 14.59], [-0.86, 12.3, 14.66], [-3.95, 13.94, 14.67], [-2.08, 9.63, 14.75], [-4.83, 16.13, 14.82], [1.35, 11.76, 14.82], [-8.79, 7.81, 14.9], [-4.1, 7.49, 14.98], [2.6, 9.86, 14.99], [-7.93, 5.61, 15.06], [-3.83, 4.3, 16.4], [-1.74, 11.07, 16.48], [-1.01, 2.14, 16.49], [-6.68, 6.7, 16.62], [1.55, 8.75, 16.72], [-4.64, 13.13, 16.72], [0.49, 10.8, 16.81], [-5.18, 15.36, 16.94], [-4.45, 6.43, 16.96], [-2.35, 13.2, 17.04], [-4.45, 3.14, 18.38], [-8.79, 7.64, 18.45], [-2.08, 10.02, 18.46], [2.6, 9.69, 18.54], [-1.35, 1.37, 18.61], [-7.54, 5.74, 18.61], [-4.1, 7.87, 18.69], [-2.24, 3.56, 18.77], [-5.33, 5.2, 18.78], [-11.02, 7.79, 18.85], [-2.23, 13.11, 20.15], [1.31, 8.88, 20.2], [0.69, 11.16, 20.21], [-2.34, 6.23, 20.39], [-1.54, 10.92, 20.46], [-4.63, 6.55, 20.44], [-6.92, 6.9, 20.55], [-0.7, 1.99, 20.67], [-4.41, 12.98, 20.66], [-0.9, 8.73, 20.75], [-7.52, 5.36, 22.12], [-3.95, 7.9, 22.17], [2.22, 9.61, 22.08], [-5.18, 5.25, 22.23], [1.36, 11.79, 22.31], [-4.82, 16.09, 22.3], [-2.6, 3.44, 22.34], [-0.99, 11.87, 22.51], [-3.56, 14.18, 22.5], [4.42, 9.96, 22.47], [-10.05, 8.63, 23.93], [-4.89, 6.75, 23.89], [-7.17, 6.68, 23.81], [-3.54, 11.11, 24.23], [-1.51, 4.36, 24.0], [1.53, 8.76, 24.0], [-2.73, 6.19, 24.37], [1.09, 10.96, 24.35], [-1.25, 10.79, 24.36], [3.72, 8.86, 24.35], [4.38, 8.75, 42.92], [1.51, 8.75, 42.92], [2.95, 10.93, 43.14], [1.47, 10.93, 40.76], [-1.77, 2.18, 40.77], [-0.15, 8.75, 40.75], [4.54, 8.75, 38.41], [1.36, 8.75, 38.41], [2.95, 10.93, 38.41], [1.44, 10.93, 36.06], [-1.74, 2.18, 36.06], [-0.15, 8.75, 36.06], [4.54, 8.75, 33.71], [1.36, 8.75, 33.71], [2.95, 10.93, 33.71], [1.44, 10.93, 31.36], [-1.74, 2.18, 31.36], [-0.15, 8.75, 31.36], [4.49, 8.82, 28.98], [1.49, 8.67, 29.03], [2.96, 10.98, 28.93], [1.43, 11.13, 26.15], [-1.48, 1.28, 25.34], [-0.05, 8.68, 26.81], [-1.8, 13.12, 42.92], [-4.68, 13.12, 42.92], [-3.24, 15.31, 43.14], [-4.72, 15.31, 40.76], [-7.96, 6.56, 40.77], [-6.34, 13.12, 40.75], [-1.65, 13.12, 38.41], [-4.83, 13.12, 38.41], [-3.24, 15.31, 38.41], [-4.75, 15.31, 36.06], [-7.92, 6.56, 36.06], [-6.33, 13.12, 36.06], [-1.65, 13.12, 33.71], [-4.83, 13.12, 33.71], [-3.24, 15.31, 33.71], [-4.75, 15.31, 31.36], [-7.92, 6.56, 31.36], [-6.33, 13.12, 31.36], [-1.76, 13.19, 29.1], [-4.81, 12.92, 28.94], [-3.39, 15.23, 29.12], [-4.78, 16.25, 25.15], [-8.08, 6.52, 26.93], [-6.28, 13.06, 26.67], [-1.8, 4.37, 42.92], [-4.68, 4.37, 42.92], [-3.24, 6.56, 43.14], [-4.72, 6.56, 40.76], [-1.77, 6.56, 40.77], [-0.15, 13.12, 40.75], [-1.65, 4.37, 38.41], [-4.83, 4.37, 38.41], [-3.24, 6.56, 38.41], [-4.75, 6.56, 36.06], [-1.74, 6.56, 36.06], [-0.15, 13.12, 36.06], [-1.65, 4.37, 33.71], [-4.83, 4.37, 33.71], [-3.24, 6.56, 33.71], [-4.75, 6.56, 31.36], [-1.74, 6.56, 31.36], [-0.15, 13.12, 31.36], [-1.68, 4.47, 28.94], [-4.82, 4.35, 29.02], [-3.29, 6.56, 29.01], [-5.31, 6.61, 27.39], [-1.92, 6.7, 26.05], [-0.32, 13.14, 26.63], [-7.99, 8.75, 42.92], [-10.87, 8.75, 42.92], [-9.43, 10.93, 43.14], [1.47, 2.18, 40.76], [-7.96, 10.93, 40.77], [6.04, 8.75, 40.75], [-7.84, 8.75, 38.41], [-11.02, 8.75, 38.41], [-9.43, 10.93, 38.41], [1.44, 2.18, 36.06], [-7.92, 10.93, 36.06], [6.04, 8.75, 36.06], [-7.84, 8.75, 33.71], [-11.02, 8.75, 33.71], [-9.43, 10.93, 33.71], [1.44, 2.18, 31.36], [-7.92, 10.93, 31.36], [6.04, 8.75, 31.36], [-8.08, 8.75, 29.3], [-10.89, 8.74, 29.17], [-9.53, 11.0, 29.06], [0.14, 2.3, 28.29], [-8.0, 11.12, 26.31], [-12.25, 8.83, 26.91], [-1.8, 8.75, 42.92], [-4.68, 8.75, 42.92], [-3.24, 10.93, 43.14], [-4.72, 10.93, 40.76], [-1.77, 10.93, 40.77], [-6.34, 8.75, 40.75], [-1.65, 8.75, 38.41], [-4.83, 8.75, 38.41], [-3.24, 10.93, 38.41], [-4.75, 10.93, 36.06], [-1.74, 10.93, 36.06], [-6.33, 8.75, 36.06], [-1.65, 8.75, 33.71], [-4.83, 8.75, 33.71], [-3.24, 10.93, 33.71], [-4.75, 10.93, 31.36], [-1.74, 10.93, 31.36], [-6.33, 8.75, 31.36], [-1.66, 8.6, 29.03], [-4.85, 8.87, 29.07], [-3.13, 10.87, 29.05], [-4.64, 10.07, 25.56], [-0.57, 10.92, 28.16], [-6.71, 8.78, 27.12], [-7.99, 13.12, 42.92], [1.51, 4.37, 42.92], [2.95, 6.56, 43.14], [1.47, 6.56, 40.76], [4.41, 6.56, 40.77], [-0.15, 4.37, 40.75], [-7.84, 13.12, 38.41], [1.36, 4.37, 38.41], [2.95, 6.56, 38.41], [1.44, 6.56, 36.06], [4.45, 6.56, 36.06], [-0.15, 4.37, 36.06], [-7.84, 13.12, 33.71], [1.36, 4.37, 33.71], [2.95, 6.56, 33.71], [1.44, 6.56, 31.36], [4.45, 6.56, 31.36], [-0.15, 4.37, 31.36], [-7.83, 12.99, 28.98], [1.46, 4.59, 29.0], [3.14, 6.57, 28.99], [1.68, 6.3, 25.92], [-6.47, 15.27, 28.08], [-0.05, 4.41, 26.69]], "relaxed_positions_A": [[1.77, 5.19, 7.33], [5.5, 8.12, 7.3], [-7.15, 9.62, 7.26], [-8.4, 13.95, 7.38], [-7.93, 11.72, 7.53], [-1.78, 7.34, 7.53], [-5.81, 12.05, 7.67], [2.1, 3.13, 7.61], [-0.42, 5.6, 7.49], [-4.99, 9.95, 7.68], [-0.76, 8.65, 8.86], [4.45, 6.7, 8.88], [2.08, 6.52, 9.0], [-0.49, 2.3, 9.15], [-1.51, 4.33, 9.12], [-7.76, 8.74, 9.18], [-5.69, 15.15, 9.29], [-8.32, 10.93, 9.53], [-10.67, 10.77, 9.46], [-5.51, 8.86, 9.53], [-1.33, 7.49, 10.88], [-5.69, 12.04, 10.93], [-8.27, 14.42, 10.9], [-0.48, 5.33, 11.01], [1.74, 5.74, 11.1], [-4.46, 10.14, 11.09], [2.07, 3.52, 11.16], [0.83, 7.92, 11.25], [-11.51, 9.54, 11.26], [-7.92, 12.19, 11.32], [3.95, 8.74, 12.61], [-4.83, 13.26, 12.69], [-2.35, 6.8, 12.71], [-8.54, 10.62, 12.84], [-7.73, 15.31, 12.93], [1.55, 2.19, 12.93], [-0.74, 2.5, 13.02], [2.35, 6.32, 13.16], [1.74, 8.61, 13.17], [-7.04, 13.13, 13.25], [-4.45, 9.71, 14.59], [2.24, 3.55, 14.66], [-0.86, 5.19, 14.67], [-11.36, 9.63, 14.75], [-1.74, 7.38, 14.82], [-7.93, 11.76, 14.82], [0.49, 7.81, 14.9], [5.18, 7.49, 14.98], [-6.68, 9.86, 14.99], [1.35, 5.61, 15.06], [-6.93, 13.05, 16.4], [1.35, 2.32, 16.48], [-4.1, 10.89, 16.49], [2.6, 6.7, 16.62], [-7.73, 8.75, 16.72], [-1.55, 4.38, 16.72], [-8.79, 10.8, 16.81], [-2.08, 6.61, 16.94], [-7.54, 15.18, 16.96], [0.74, 4.45, 17.04], [-7.54, 11.89, 18.38], [0.49, 7.64, 18.45], [-11.36, 10.02, 18.46], [-6.68, 9.69, 18.54], [-4.45, 10.12, 18.61], [1.74, 5.74, 18.61], [5.18, 7.87, 18.69], [-5.33, 12.31, 18.77], [-8.43, 13.95, 18.78], [-1.74, 7.79, 18.85], [0.89, 4.39, 20.24], [-7.91, 8.91, 20.28], [-8.52, 11.22, 20.34], [-5.44, 14.99, 20.41], [-10.8, 10.95, 20.51], [-7.74, 15.28, 20.52], [2.35, 6.87, 20.65], [-3.83, 10.7, 20.73], [-1.32, 4.25, 20.7], [-10.12, 8.78, 20.81], [1.79, 5.35, 22.27], [5.33, 7.89, 22.26], [-7.05, 9.64, 22.29], [-8.27, 14.02, 22.4], [-7.97, 11.77, 22.54], [-1.77, 7.39, 22.46], [-5.67, 12.18, 22.57], [2.04, 3.08, 22.63], [-0.49, 5.48, 22.61], [-4.78, 9.99, 22.69], [-0.73, 8.91, 23.64], [4.53, 6.79, 24.11], [2.16, 6.52, 24.22], [-0.56, 2.27, 24.1], [-4.6, 13.12, 24.2], [-7.69, 8.78, 24.26], [-5.65, 15.1, 24.2], [-8.48, 10.96, 24.62], [-10.72, 10.72, 24.54], [-5.39, 8.83, 24.46], [-1.32, 13.94, 7.33], [-3.78, 8.12, 7.3], [2.13, 9.62, 7.26], [-5.31, 5.2, 7.38], [1.35, 11.72, 7.53], [-4.88, 16.09, 7.53], [-2.71, 3.3, 7.67], [-1.0, 11.88, 7.61], [-3.51, 14.35, 7.49], [4.29, 9.95, 7.68], [-10.04, 8.65, 8.86], [-4.83, 6.7, 8.88], [-7.2, 6.52, 9.0], [-3.58, 11.05, 9.15], [-4.6, 13.08, 9.12], [1.52, 8.74, 9.18], [-2.59, 6.4, 9.29], [0.96, 10.93, 9.53], [-1.39, 10.77, 9.46], [3.77, 8.86, 9.53], [-4.43, 16.24, 10.88], [-2.6, 3.29, 10.93], [-5.17, 5.67, 10.9], [-3.57, 14.08, 11.01], [-7.54, 5.74, 11.1], [-1.36, 1.39, 11.09], [-1.02, 12.27, 11.16], [-8.45, 7.92, 11.25], [-2.23, 9.54, 11.26], [-4.82, 3.44, 11.32], [-5.33, 8.74, 12.61], [-1.74, 4.51, 12.69], [-5.45, 15.55, 12.71], [0.74, 10.62, 12.84], [-4.64, 6.56, 12.93], [-1.55, 10.94, 12.93], [-3.83, 11.25, 13.02], [-6.93, 6.32, 13.16], [-7.54, 8.61, 13.17], [-3.95, 4.38, 13.25], [-1.35, 0.96, 14.59], [-0.86, 12.3, 14.66], [-3.95, 13.94, 14.67], [-2.08, 9.63, 14.75], [-4.83, 16.13, 14.82], [1.35, 11.76, 14.82], [-8.79, 7.81, 14.9], [-4.1, 7.49, 14.98], [2.6, 9.86, 14.99], [-7.93, 5.61, 15.06], [-3.83, 4.3, 16.4], [-1.74, 11.07, 16.48], [-1.01, 2.14, 16.49], [-6.68, 6.7, 16.62], [1.55, 8.75, 16.72], [-4.64, 13.13, 16.72], [0.49, 10.8, 16.81], [-5.18, 15.36, 16.94], [-4.45, 6.43, 16.96], [-2.35, 13.2, 17.04], [-4.45, 3.14, 18.38], [-8.79, 7.64, 18.45], [-2.08, 10.02, 18.46], [2.6, 9.69, 18.54], [-1.35, 1.37, 18.61], [-7.54, 5.74, 18.61], [-4.1, 7.87, 18.69], [-2.24, 3.56, 18.77], [-5.33, 5.2, 18.78], [-11.02, 7.79, 18.85], [-2.24, 13.11, 20.18], [1.32, 8.88, 20.24], [0.71, 11.17, 20.27], [-2.34, 6.25, 20.43], [-1.55, 10.91, 20.53], [-4.63, 6.55, 20.49], [-6.91, 6.9, 20.58], [-0.71, 1.97, 20.7], [-4.43, 12.97, 20.73], [-0.89, 8.72, 20.79], [-7.51, 5.36, 22.17], [-3.97, 7.88, 22.26], [2.21, 9.58, 22.18], [-5.18, 5.25, 22.31], [1.35, 11.77, 22.4], [-4.8, 16.11, 22.38], [-2.6, 3.44, 22.41], [-1.0, 11.86, 22.6], [-3.57, 14.18, 22.55], [4.42, 9.95, 22.56], [-10.07, 8.68, 24.03], [-4.9, 6.73, 24.02], [-7.2, 6.67, 23.91], [-3.53, 11.07, 24.36], [-1.54, 4.36, 24.12], [1.53, 8.74, 24.14], [-2.71, 6.23, 24.5], [1.14, 10.98, 24.48], [-1.24, 10.8, 24.51], [3.75, 8.85, 24.46], [4.36, 8.76, 43.09], [1.49, 8.76, 43.08], [2.92, 10.94, 43.3], [1.45, 10.94, 40.92], [-1.8, 2.19, 40.93], [-0.17, 8.76, 40.91], [4.51, 8.76, 38.58], [1.33, 8.76, 38.58], [2.92, 10.94, 38.57], [1.42, 10.94, 36.23], [-1.76, 2.19, 36.23], [-0.17, 8.76, 36.22], [4.51, 8.76, 33.88], [1.33, 8.76, 33.88], [2.92, 10.94, 33.87], [1.42, 10.94, 31.53], [-1.76, 2.19, 31.52], [-0.17, 8.76, 31.52], [4.48, 8.84, 29.13], [1.46, 8.66, 29.17], [2.91, 10.99, 29.04], [1.47, 11.16, 26.29], [-1.48, 1.28, 25.45], [-0.1, 8.7, 26.93], [-1.83, 13.13, 43.09], [-4.7, 13.13, 43.08], [-3.26, 15.32, 43.3], [-4.74, 15.32, 40.92], [-7.98, 6.57, 40.93], [-6.36, 13.13, 40.91], [-1.67, 13.13, 38.58], [-4.85, 13.13, 38.58], [-3.26, 15.32, 38.57], [-4.77, 15.32, 36.23], [-7.95, 6.57, 36.23], [-6.36, 13.13, 36.22], [-1.67, 13.13, 33.88], [-4.85, 13.13, 33.88], [-3.26, 15.32, 33.87], [-4.77, 15.32, 31.53], [-7.95, 6.57, 31.52], [-6.36, 13.13, 31.52], [-1.78, 13.2, 29.26], [-4.84, 12.9, 29.07], [-3.42, 15.23, 29.26], [-4.75, 16.29, 25.25], [-8.1, 6.55, 27.07], [-6.35, 13.11, 26.79], [-1.83, 4.38, 43.09], [-4.7, 4.38, 43.08], [-3.26, 6.57, 43.3], [-4.74, 6.57, 40.92], [-1.8, 6.57, 40.93], [-0.17, 13.13, 40.91], [-1.67, 4.38, 38.58], [-4.85, 4.38, 38.58], [-3.26, 6.57, 38.57], [-4.77, 6.57, 36.23], [-1.76, 6.57, 36.23], [-0.17, 13.13, 36.22], [-1.67, 4.38, 33.88], [-4.85, 4.38, 33.88], [-3.26, 6.57, 33.87], [-4.77, 6.57, 31.53], [-1.76, 6.57, 31.52], [-0.17, 13.13, 31.52], [-1.69, 4.47, 29.08], [-4.83, 4.37, 29.21], [-3.3, 6.57, 29.14], [-5.35, 6.62, 27.56], [-1.95, 6.72, 26.19], [-0.34, 13.16, 26.76], [-8.01, 8.76, 43.09], [-10.89, 8.76, 43.08], [-9.45, 10.94, 43.3], [1.45, 2.19, 40.92], [-7.98, 10.94, 40.93], [6.02, 8.76, 40.91], [-7.86, 8.76, 38.58], [-11.04, 8.76, 38.58], [-9.45, 10.94, 38.57], [1.42, 2.19, 36.23], [-7.95, 10.94, 36.23], [6.02, 8.76, 36.22], [-7.86, 8.76, 33.88], [-11.04, 8.76, 33.88], [-9.45, 10.94, 33.87], [1.42, 2.19, 31.53], [-7.95, 10.94, 31.52], [6.02, 8.76, 31.52], [-8.1, 8.76, 29.45], [-10.91, 8.75, 29.32], [-9.55, 11.01, 29.21], [0.17, 2.29, 28.37], [-8.0, 11.14, 26.43], [-12.27, 8.81, 27.03], [-1.83, 8.76, 43.09], [-4.7, 8.76, 43.08], [-3.26, 10.94, 43.3], [-4.74, 10.94, 40.92], [-1.8, 10.94, 40.93], [-6.36, 8.76, 40.91], [-1.67, 8.76, 38.58], [-4.85, 8.76, 38.58], [-3.26, 10.94, 38.57], [-4.77, 10.94, 36.23], [-1.76, 10.94, 36.23], [-6.36, 8.76, 36.22], [-1.67, 8.76, 33.88], [-4.85, 8.76, 33.88], [-3.26, 10.94, 33.87], [-4.77, 10.94, 31.53], [-1.76, 10.94, 31.52], [-6.36, 8.76, 31.52], [-1.66, 8.6, 29.19], [-4.86, 8.88, 29.24], [-3.13, 10.88, 29.16], [-4.61, 10.02, 25.69], [-0.51, 10.93, 28.34], [-6.71, 8.8, 27.26], [-8.01, 13.13, 43.09], [1.49, 4.38, 43.08], [2.92, 6.57, 43.3], [1.45, 6.57, 40.92], [4.39, 6.57, 40.93], [-0.17, 4.38, 40.91], [-7.86, 13.13, 38.58], [1.33, 4.38, 38.58], [2.92, 6.57, 38.57], [1.42, 6.57, 36.23], [4.43, 6.57, 36.23], [-0.17, 4.38, 36.22], [-7.86, 13.13, 33.88], [1.33, 4.38, 33.88], [2.92, 6.57, 33.87], [1.42, 6.57, 31.53], [4.43, 6.57, 31.52], [-0.17, 4.38, 31.52], [-7.84, 13.0, 29.13], [1.43, 4.6, 29.19], [3.12, 6.58, 29.1], [1.72, 6.27, 26.06], [-6.42, 15.27, 28.27], [-0.03, 4.41, 26.82]], "largest_force_eV_per_A": 0.064}, "notes_on_the_results": {"warnings": ["The joined cell has rearranged, moving an atom of Li in Li₂Te by 2.1 Å, and another search could end elsewhere.", "The crystals have begun to react or mix, and the values include that. These atoms have lost at least half of their shortest bonds to their own crystal, and are bonded to the other: 3 Li of Li₂Te (from Te to O)."]}, "run_times": ["structure search with the learned potential PET-MAD and D3 (344 atoms): 609 s on 16 vCPUs (Intel Xeon).", "r²SCAN+rVV10 potentials and edges of a bulk crystal in our DFT code (40 atoms): 15 s on 16 vCPUs (AMD EPYC).", "HSE06 band edges of a bulk crystal in our DFT code (40 atoms): 206 s on 60 vCPUs (AMD EPYC).", "r²SCAN+rVV10 potentials and edges of a bulk crystal in our DFT code (3 atoms): 5 s on 16 vCPUs (AMD EPYC).", "HSE06 band edges of a bulk crystal in our DFT code (3 atoms): 6 s on 16 vCPUs (Intel Xeon).", "r²SCAN+rVV10 relaxation of a slab in our DFT code, 4 runs (344 atoms): 4,372 to 5,003 s each on 60 vCPUs (Intel Xeon).", "r²SCAN+rVV10 single point of a slab in our DFT code, 2 runs (344 atoms): 1,070 to 1,340 s each on 60 vCPUs (Intel Xeon).", "r²SCAN+rVV10 relaxation of a slab in our DFT code, 2 runs (200 atoms): 2,696 to 3,168 s each on 16 vCPUs (Intel Xeon).", "r²SCAN+rVV10 single point of a slab in our DFT code, 2 runs (200 atoms): 861 to 1,126 s each on 16 vCPUs (Intel Xeon).", "r²SCAN+rVV10 relaxation of a slab in our DFT code (144 atoms): 53 s on 16 vCPUs (AMD EPYC).", "r²SCAN+rVV10 single point of a slab in our DFT code (144 atoms): 100 s on 16 vCPUs (Intel Xeon)."]}